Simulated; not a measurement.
{"property": "local vibrational modes of a defect", "host": "monoclinic ZrO₂", "formula": "ZrO2", "defect": "C on a site of O paired with Ga on a site of Zr", "symbol": "C_O–Ga_Zr", "charge": "+2", "space_group_of_the_host": "P2_1/c", "series": ["Local modes of C on a site of O paired with another defect, in monoclinic ZrO₂", "Local modes of C_O–Ga_Zr in monoclinic ZrO₂, by charge", "Local modes of C_O–Ga_Zr(+2) across hosts"], "method": "Every value is calculated by DFT, and not measured, in the plane-wave PAW program VASP 6.6.1, and is in the meta-GGA r²SCAN unless it's under another method's name. The cell has 72 sites, on the lattice of r²SCAN in our DFT code, with one mean-value k-point, a cutoff of 500 eV and the PAW files C_GW_new, Ga_d_GW, O_GW_new and Zr_sv_GW. Its charge has a uniform background, and its forces no correction for that. Each run began with a rough one in PBEsol, from neutral atoms, whose mismatch in charge can set off a BRMIX warning there. The form and spin that it starts from were the lowest at this charge in HSE06, in a search of many sites, shapes and spins in our DFT code, on an earlier build, in which this charge is stable for some Fermi levels. That leaves out states whose carrier spreads into the host's bands. Such a search misses a lower form in about 4% of cases. r²SCAN relaxed that start, and moved the light atom (C#1) by ±0.02 Å along three axes. The other force constants began as the perfect supercell's in r²SCAN, with guessed springs for new bonds. Those that a local mode needs were then calculated, by further moves along it, until at least 95% of it lay along calculated moves. That analysis is by our own code. To compare methods, the screened hybrid HSE06 and the GGAs PBEsol and RPBE were each set to relax the defect in that cell, and to move it there along the highest of those modes, up to three (only the highest of a degenerate set), allowing for a small change in their shape. All keep that one lattice. Each method's own would change its values. There is no dispersion term, spin–orbit coupling, temperature or zero-point expansion of the lattice.", "lab_check": "For modes of heavier atoms, r²SCAN passed a check against 45 measured lines in semiconductors, with none in an oxide. It found no mode for one. Its harmonic values of the rest were 2.0% off on average and 9% at worst, and its changes between defects in one host were 8% off, with the right sign in 269 of the 270 that were over 3%. HSE06 was about 2% off, and PBEsol and RPBE 3 to 4% too low. Over both H and heavier atoms, 45 isotope shifts were 4.6% off. Most of the measured lines were read in abstracts, reviews and tables, and no mode in a gap of the host's bands was among them.", "known_error": "In 95 defects in oxides, nitrides and other crystals with wide gaps, a cell of about twice this size changed local modes by 0.5% on average and 2.6% at most, but for one that relaxed otherwise. A 2×2×2 k-mesh changed those of about 120 defects by 0.2% on average and 3% at most. Harder PAW files at 950 eV changed 115 defects' modes by 0.5% on average and 7% at most. Moving every atom changed three defects' by at most 0.2%. A mode near a band's edge can count as local in one cell and not in another, and one can be missed if it's weakly localised, above all in a gap, or if it lies mostly on a displaced neighbour. Under 1,000 cm⁻¹ HSE06's values, which come from its forces, are now and then rough. ", "definitions": "A local mode here lies outside the perfect crystal's phonon bands (over 1% above their top, or in a gap and 2.5% clear of them), and has at least 30% of its kinetic energy on the light atoms and their neighbours. The defect's other atoms may have modes of their own, which are given apart, and only where they were calculated and lie over 2% above the bands. The point group is that of the atoms within about 3 Å of the defect, to 0.05 Å. Modes that it makes degenerate are given as one, at their mean, since the cell's shape and its k-points can split them, and can lower the point group too. Wavenumbers are harmonic unless they're called anharmonic, and are for each element's commonest isotope. Whether a mode shows in infrared absorption or Raman scattering isn't calculated. A light atom's force constants and own wavenumbers are with every other atom held, along its three principal axes, and aren't lines of a spectrum. Its quartiles are those of the wavenumbers among which its kinetic energy along that axis is shared once all atoms move. Inside the host's bands these are rough, since they rest mostly on the perfect crystal's force constants, and are no sharp lines. A small v is a vacancy.", "notes": ["In the search this charge was stable over less than 0.15 eV of Fermi levels in HSE06, so it may not occur in equilibrium."], "structure_in_r²SCAN": {"shape": "One C lies between the sites, with 2 O at 1.34 Å, 1 Ga at 1.90 Å and 1 Zr at 2.67 Å. One Ga lies 0.69 Å from a 7-fold site of Zr, with 1 C at 1.90 Å and 4 O at 1.94 to 2.04 Å. A 3-fold site of O is empty, 1.89 Å from the C and 2.56 Å from the Ga. Those two atoms are 1.90 Å apart.", "point_group": "C1", "atoms_Å": {"C#1": "0.000 0.000 0.000", "O#2": "-0.924 0.966 0.023", "O#3": "-0.234 -1.111 0.709", "Ga#4": "1.847 0.438 0.157", "Zr#5": "-1.477 0.731 -2.102"}, "largest_force_left_eV/Å": 0.004}, "electrons_in_r²SCAN": {"net_spin_μB": 1, "moments_in_the_atoms'_spheres_μB": {"C#1": 0.26, "O#2": 0.06, "O#3": 0.09, "Zr#5": 0.09}, "least_gap_within_one_spin_at_the_k_point_eV": 2.25, "energies_of_other_net_spins_above_it_unrelaxed_eV": {"3 μB": 4.25}}, "top_of_the_host's_phonon_bands_in_r²SCAN": "806 cm⁻¹, from the force constants of a perfect cell of 144 sites. Those lack the long-range field of the longest longitudinal optical waves, which may lie higher, or in a gap. Without that field a gap among the optical bands can also close, and a mode in it then isn't listed.", "local_modes": [{"r²SCAN_wavenumber_cm⁻¹": 1206, "degeneracy": 1, "lies": "50% above the host's phonon bands", "shares_of_its_kinetic_energy": {"C#1": 0.64, "O#2": 0.26, "O#3": 0.08}, "moves_for_a_longest_of_1": {"C#1": "0.97 -0.09 -0.22", "O#2": "-0.43 0.34 0.08", "O#3": "-0.16 -0.22 0.15"}, "changes_of_bonds_with_those_moves": {"C#1–O#2": 1.28, "C#1–O#3": 0.5, "C#1–Ga#4": -0.95, "C#1–Zr#5": 0.39}, "isotopes_in_r²SCAN": [{"change": "¹³C in place of ¹²C at C#1", "wavenumber_cm⁻¹": 1177, "shift_cm⁻¹": -29.9}, {"change": "¹⁸O in place of ¹⁶O at O#2", "wavenumber_cm⁻¹": 1193, "shift_cm⁻¹": -13.9}], "by_method_cm⁻¹": {"r²SCAN": 1206, "HSE06": 1238, "PBEsol": 1205, "RPBE": 1182}, "methods'_range_as_%_of_their_mean": 4.6}, {"r²SCAN_wavenumber_cm⁻¹": 1175, "degeneracy": 1, "lies": "46% above the host's phonon bands", "motion": "It mainly stretches O#3–C#1.", "shares_of_its_kinetic_energy": {"C#1": 0.63, "O#3": 0.28, "O#2": 0.07}, "moves_for_a_longest_of_1": {"C#1": "-0.03 0.92 -0.40", "O#2": "0.19 -0.23 -0.01", "O#3": "-0.16 -0.47 0.30"}, "changes_of_bonds_with_those_moves": {"C#1–O#2": -0.97, "C#1–O#3": 1.54, "C#1–Ga#4": -0.16, "C#1–Zr#5": -0.59}, "isotopes_in_r²SCAN": [{"change": "¹³C in place of ¹²C at C#1", "wavenumber_cm⁻¹": 1146, "shift_cm⁻¹": -28.6}, {"change": "¹⁸O in place of ¹⁶O at O#3", "wavenumber_cm⁻¹": 1155, "shift_cm⁻¹": -20.1}], "by_method_cm⁻¹": {"r²SCAN": 1175, "HSE06": 1232, "PBEsol": 1192, "RPBE": 1161}, "methods'_range_as_%_of_their_mean": 5.9}], "light_atoms_in_r²SCAN": [{"atom": "C#1", "neighbours_Å": {"O#2": 1.337, "O#3": 1.339, "Ga#4": 1.904, "Zr#5": 2.671}, "principal_axes": [{"axis": "-0.98 0.00 0.20", "force_constant_eV/Å²": 47.0, "own_wavenumber_cm⁻¹": 1032, "quartiles_cm⁻¹": [730, 1210, 1210]}, {"axis": "0.08 -0.92 0.38", "force_constant_eV/Å²": 41.1, "own_wavenumber_cm⁻¹": 965, "quartiles_cm⁻¹": [410, 1170, 1170]}, {"axis": "0.19 0.39 0.90", "force_constant_eV/Å²": 8.35, "own_wavenumber_cm⁻¹": 435, "quartiles_cm⁻¹": [310, 460, 500]}]}], "bonds_by_method_Å": {"mean from C#1 to O#2 and O#3": {"r²SCAN": 1.338, "HSE06": 1.331, "PBEsol": 1.334, "RPBE": 1.344}}, "host_crystal": {"primitive_cell_Å": ["5.1534 0.0000 -0.0098", "0.0000 5.2249 0.0000", "-0.8617 0.0000 5.2606"], "supercell_matrices": {"72 sites": [[-1, 1, 1], [-1, -1, 1], [1, 0, 2]]}}, "run_times": ["r²SCAN relaxation, force constants and local modes, in VASP, in the small cell (72 atoms): 4,136 s on 16 vCPUs (Intel Xeon).", "HSE06 relaxation and displacements, in VASP, in the small cell (72 atoms): 9,485 s on 32 vCPUs (AMD EPYC).", "PBEsol relaxation and displacements, in VASP, in the small cell (72 atoms): 1,088 s on 16 vCPUs (Intel Xeon).", "RPBE relaxation and displacements, in VASP, in the small cell (72 atoms): 1,699 s on 16 vCPUs (Intel Xeon).", "r²SCAN single point at another spin, in VASP, in the small cell (72 atoms): 320 s on 16 vCPUs (AMD EPYC)."]}